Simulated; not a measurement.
{"property": "nucleation of a metal on a surface: a small cluster, flat against heaped", "metal": "Au", "atoms": 4, "substrate": "α-cristobalite SiO₂(101) with 4.9 single silanols per nm²", "series": ["Au clusters on α-cristobalite SiO₂(101) with 4.9 single silanols per nm², by the number of atoms", "Clusters of 4 atoms on α-cristobalite SiO₂(101) with 4.9 single silanols per nm², by the metal", "Clusters of 4 Au atoms, by the substrate"], "slab": "The slab was cut from the bulk crystal, with two sheets of tetrahedra. Its lowest layers are held at the bulk's places, and their cut bonds are capped with H. Its top was annealed with the learned potential PET-MAD-S 1.6, and r²SCAN+rVV10 then chose among several forms. Its cell has 112 atoms.", "method": "Plane-wave PAW DFT, with a dipole correction, a 2×2 k-mesh and 0.03 eV of Gaussian smearing, from which the energies are extrapolated to none. r²SCAN+rVV10 (cutoff 570 eV) chose the structures. PBEsol (510 eV) and rev-vdW-DF2 (510 eV) relaxed those again wherever they give a value, with no wider search. All are on r²SCAN+rVV10's lattice. HSE06+D3(BJ) (510 eV) gives single points on r²SCAN+rVV10's structures. In the DFT code each final energy had a search for lower electronic states with collinear spins, which doesn't try every magnetic order. There is no spin–orbit, zero-point or thermal term, and no vibrations were calculated. The free atom is in each method's lowest state, which needn't be the real atom's.", "search": "The learned potentials PET-MAD-S v1.6.0 and PET-OMat-S v1.0.0 (with D3) and a third one relaxed 490 random, grown and altered starts, and any that split or came within 4.3 Å of its periodic image was dropped. r²SCAN+rVV10 at 450 eV on a 1×1 k-mesh shifted off Γ began to relax 18 of their low structures, and went on with 8, of which 4 had the full settings. A potential also chose some of the relaxations' steps, but every structure here ends on DFT's own forces (at most 0.06 eV/Å, or 0.08 in the other relaxed methods).", "definitions": "A cluster is heaped if an atom sits on top of others, or stands over 1.2 Å above one and clearly further from the slab, so an upright one counts. Any other is called flat, and can be tilted, puckered or even three-dimensional. Either may be a saddle. One under which a bond of the slab has parted counts apart, as reacted. Reactions, alloying and defects weren't searched for. But for their difference, the energies are of the lower of flat and heaped, and a positive binding is a gain.", "known_errors": "This method missed our own marks against measurements. In r²SCAN+rVV10, dimers' binding on metals had a median error of 47% (0.09 eV; always guessing the measured median gives 34%), too strong in 6 of 14, with the right sign in 10 of 11 changes over 0.1 eV. Lone atoms' binding, nearly all on metals, had a median error of 26% (0.53 eV; always guessing the measured median gives 15%), too strong in 21 of 26, with the right sign in 48 of 62 changes over 0.1 eV. Whether the flat cluster of six is the lower gave the observed wetting in 50 of 59 pairs, and wrongly said 'wets' in 9 and 'does not wet' in 0, while guessing that metals alone are wetted gets 50. No nitride, silica or passivated face was among these. A search of twice the effort from another seed, on 25 random pairs of this sort, ended over 0.1 eV lower for 8 of 129 structures and as much higher for 1 (by at most 1.2 eV, or 11% of that one's binding against free atoms). It found 6 forms that the first hadn't, and missed 3. With a denser mesh (and a metal one layer thicker) or a wider sheet, the binding per atom of 12 clusters of four against free atoms moved by at most 0.09 eV (2%). Heaped less flat moved by at most 0.11 eV (10% of its mean size), but for one case whose new search missed the lowest heap, by 2.0 eV.", "doubts": ["Some of these results are doubtful; see the notes after them."], "energies_eV": {"heaped less flat, for the whole cluster (positive if flat is lower)": {"r²SCAN+rVV10": -0.19, "PBEsol": -0.15, "rev-vdW-DF2": -0.22, "HSE06+D3(BJ)": -0.21}, "binding per atom, against lone adatoms": {"r²SCAN+rVV10": 1.62, "PBEsol": 1.68, "rev-vdW-DF2": 1.57, "HSE06+D3(BJ)": 1.55}, "binding of the last atom, against a lone adatom": {"r²SCAN+rVV10": 2.61, "PBEsol": 2.69, "rev-vdW-DF2": 2.54}, "energy per atom over the bulk metal": {"r²SCAN+rVV10": 1.66, "PBEsol": 1.6, "rev-vdW-DF2": 1.43}, "binding per atom, against free atoms": {"r²SCAN+rVV10": 2.16, "PBEsol": 2.13, "rev-vdW-DF2": 1.94, "HSE06+D3(BJ)": 1.89}, "binding against two clusters, of 2 and 2 atoms": {"r²SCAN+rVV10": 0.97, "PBEsol": 0.85, "rev-vdW-DF2": 0.78, "HSE06+D3(BJ)": 0.86}}, "agreement_on_the_sign": {"heaped less flat, for the whole cluster (positive if flat is lower)": "all 4 methods agree", "binding per atom, against lone adatoms": "all 4 methods agree"}, "structures_in_r²SCAN+rVV10": {"surface_cell_ang": [[12.86, 0.0], [-2.05, 12.69]], "flat": {"shape": "planar", "raised_atoms": 0, "distances_between_neighbours_ang": [2.53, 2.57, 2.59, 2.62], "each_atom's_nearest_in_the_slab_ang": ["H 2.77", "O 2.36", "O 2.26", "H 2.20"], "heights_over_the_clean_slab's_highest_atom_but_H_ang": [1.85, 1.25, 1.42, 1.89], "largest_move_of_a_slab_atom_but_H_ang": 0.5, "bader_charge_e": -0.02, "atoms'_Hirshfeld_moments_muB": [0.0, 0.0, 0.0, 0.0], "moment_of_the_cell_muB": 0.0, "highest_filled_and_lowest_empty_level_on_the_mesh_from_the_vacuum_eV": [-6.05, -3.61], "binding_within_the_cluster_lifted_off_and_frozen_eV": 6.68, "binding_of_that_frozen_cluster_to_the_slab_eV": 1.78, "distance_to_its_periodic_image_ang": 8.1, "atoms_from_its_middle_ang": ["Au 0.32 0.39 0.24", "Au -2.22 0.18 -0.35", "Au -0.76 -1.93 -0.18", "Au 2.66 1.36 0.29"], "nearest_slab_atoms_ang": ["H 1.48 2.45 -1.21", "O -0.79 -3.62 -1.68", "O -4.33 0.15 -1.39", "H 3.99 -0.16 -1.35", "H -4.84 -0.65 -1.18", "Si -0.58 -2.72 -3.06", "H 5.02 2.19 -1.38", "H -0.60 -4.58 -1.69", "O -3.02 1.69 -2.92", "O 0.67 -1.72 -2.96", "O 1.09 2.94 -1.98", "O 4.67 3.08 -1.50", "Si -4.26 0.66 -2.95", "O -1.93 -1.88 -3.33"]}, "heaped": {"shape": "planar", "raised_atoms": 1, "distances_between_neighbours_ang": [2.53, 2.58, 2.6, 2.61], "each_atom's_nearest_in_the_slab_ang": ["H 2.32", "H 2.49", "O 2.30", "O 2.28"], "heights_over_the_clean_slab's_highest_atom_but_H_ang": [2.64, 2.09, 1.22, 1.02], "largest_move_of_a_slab_atom_but_H_ang": 0.37, "bader_charge_e": -0.09, "atoms'_Hirshfeld_moments_muB": [0.0, 0.0, 0.0, 0.0], "moment_of_the_cell_muB": 0.0, "highest_filled_and_lowest_empty_level_on_the_mesh_from_the_vacuum_eV": [-6.03, -3.26], "binding_within_the_cluster_lifted_off_and_frozen_eV": 6.68, "binding_of_that_frozen_cluster_to_the_slab_eV": 1.97, "distance_to_its_periodic_image_ang": 8.3, "atoms_from_its_middle_ang": ["Au -2.75 0.81 0.90", "Au -0.35 0.22 0.35", "Au 1.13 -1.73 -0.52", "Au 1.97 0.70 -0.72"], "nearest_slab_atoms_ang": ["O 3.40 1.94 -1.99", "O 1.45 -3.76 -1.56", "H -2.35 -0.57 -0.92", "H 0.72 -4.37 -1.40", "H 4.30 2.01 -1.65", "Si 1.65 -3.25 -3.12", "O 1.71 1.02 -3.86", "Si 3.24 1.38 -3.55", "O 0.34 -2.42 -3.54", "O 2.96 -2.32 -3.09", "O -2.40 -1.03 -1.80"]}}, "states_in_HSE06+D3(BJ)": {"flat": {"moment_of_the_cell_muB": 0.0, "highest_filled_and_lowest_empty_level_on_the_mesh_from_the_vacuum_eV": [-6.29, -3.21]}, "heaped": {"moment_of_the_cell_muB": 0.0, "highest_filled_and_lowest_empty_level_on_the_mesh_from_the_vacuum_eV": [-6.2, -2.88]}, "clean slab": {"band_edges_from_the_vacuum_on_a_2x2_mesh_through_Gamma_eV": [-9.17, -1.4]}, "D3's_part_of_heaped_less_flat_which_can_jump_with_coordination_eV": 0.07}, "lone_adatom": {"binding_against_the_free_atom_eV": {"r²SCAN+rVV10": 0.55, "PBEsol": 0.45, "rev-vdW-DF2": 0.37, "HSE06+D3(BJ)": 0.34}, "in_r²SCAN+rVV10": {"each_atom's_nearest_in_the_slab_ang": ["H 2.28, O 2.34, H 2.49"], "heights_over_the_clean_slab's_highest_atom_but_H_ang": [1.41], "largest_move_of_a_slab_atom_but_H_ang": 0.49, "bader_charge_e": -0.01, "atoms'_Hirshfeld_moments_muB": [0.8], "moment_of_the_cell_muB": 1.0, "highest_filled_and_lowest_empty_level_on_the_mesh_from_the_vacuum_eV": [-6.17, -4.77]}}, "free_atom's_unpaired_electrons": {"r²SCAN+rVV10": 1.0, "PBEsol": 1.0, "rev-vdW-DF2": 1.0, "HSE06+D3(BJ)": 1.0}, "bulk_metal_cohesive_energy_eV": {"r²SCAN+rVV10": 3.82, "PBEsol": 3.73, "rev-vdW-DF2": 3.37}, "clean_slab_in_r²SCAN+rVV10": {"band_edges_from_the_vacuum_on_a_2x2_mesh_through_Gamma_eV": [-8.31, -1.59]}, "other_runs": "Those of the lone adatom, the clean slab and the other references are in this pair's record of two atoms, and each smaller cluster's in its own.", "notes_on_the_results": {"doubts": ["Under the heaped cluster, a slab atom over 4.5 Å away moved by 1.0 Å, so its energy may include a change of the surface itself."]}, "run_times": ["relaxations with a learned potential, and not DFT, 5 runs (116 atoms): 1 to 36 s each on one shared H100.", "search for a cluster's structures on the learned potential PET-MAD-S v1.6.0 (116 atoms): 674 s on 8 vCPUs (Intel Xeon).", "search for a cluster's structures on the learned potential PET-OMat-S v1.0.0 (116 atoms): 991 s on 8 vCPUs (Intel Xeon).", "r²SCAN+rVV10 points of a first look at a cluster, in the DFT code, 8 runs (116 atoms): 94 to 285 s each on 8 vCPUs (AMD EPYC, Intel Xeon).", "r²SCAN+rVV10 points of a first look at a cluster (first steps chosen on PET-MAD-S v1.6.0, corrected to them), in the DFT code, 4 runs (116 atoms): 123 to 318 s each on 8 vCPUs (AMD EPYC, Intel Xeon).", "r²SCAN+rVV10 points of a first look at a cluster (first steps chosen on PET-OMat-S v1.0.0, corrected to them), in the DFT code, 6 runs (116 atoms): 116 to 186 s each on 8 vCPUs (AMD EPYC, Intel Xeon).", "r²SCAN+rVV10 points that relax a cluster (first steps chosen on PET-MAD-S v1.6.0, corrected to them), in the DFT code, 2 runs (116 atoms): 38 to 45 s each on 8 vCPUs (AMD EPYC).", "r²SCAN+rVV10 points that relax a cluster, in the DFT code, 5 runs (116 atoms): 60 to 117 s each on 8 vCPUs (AMD EPYC, Intel Xeon).", "r²SCAN+rVV10 points that relax a cluster (first steps chosen on PET-OMat-S v1.0.0, corrected to them), in the DFT code (116 atoms): 131 s on 8 vCPUs (Intel Xeon).", "r²SCAN+rVV10 points that relax a cluster, with the search for lower states (first steps chosen on PET-MAD-S v1.6.0, corrected to them), in the DFT code (116 atoms): 220 s on 16 vCPUs (AMD EPYC).", "r²SCAN+rVV10 points that relax a cluster, with the search for lower states (first steps chosen on PET-OMat-S v1.0.0, corrected to them), in the DFT code (116 atoms): 370 s on 16 vCPUs (Intel Xeon).", "r²SCAN+rVV10 points that relax a cluster, with the search for lower states, in the DFT code, 2 runs (116 atoms): 188 to 247 s each on 16 vCPUs (AMD EPYC, Intel Xeon).", "PBEsol points that relax a cluster, with the search for lower states (first steps chosen on PET-MAD-S v1.6.0, corrected to them), in the DFT code (116 atoms): 160 s on 16 vCPUs (AMD EPYC).", "rev-vdW-DF2 points that relax a cluster, with the search for lower states (first steps chosen on PET-MAD-S v1.6.0, corrected to them), in the DFT code (116 atoms): 410 s on 16 vCPUs (Intel Xeon).", "HSE06+D3(BJ) single point of a cluster on its slab, with the search for lower states, in the DFT code, 2 runs (116 atoms): 41 to 42 s each on one H200.", "r²SCAN+rVV10 single points of a cluster lifted off its slab, with the search for lower states, in the DFT code, 2 runs (4 atoms): 108 to 164 s each on 8 vCPUs (AMD EPYC, Intel Xeon).", "PBEsol points that relax a cluster, with the search for lower states, in the DFT code (116 atoms): 204 s on 16 vCPUs (AMD EPYC).", "rev-vdW-DF2 points that relax a cluster, with the search for lower states, in the DFT code (116 atoms): 151 s on 16 vCPUs (AMD EPYC)."]}